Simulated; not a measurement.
{"formula": "Ba3LaPt2O9", "space_group": "C2/c", "property": "band gap", "method": {"name": "HSE06, without phonons or spin–orbit coupling", "program": "dft", "known_error": "We have no test on such magnets, and in our tests on 44 magnetic insulators of 3d metals HSE06 missed the measured gap by 0.7 eV on average."}, "notes": ["HSE06 with spin–orbit coupling isn't set up here for magnets.", "Spin–orbit coupling, which is left out, may change this gap.", "Coordinates of k are in the reciprocal axes of the conventional cell.", "The remaining notes are on the crystal's structure and ground state.", "Without a U, r²SCAN can turn an insulating oxide or halide with moments into a metal.", "r²SCAN can give a metal moments that are too large, or that the real one lacks, and can choose the wrong order."], "caution": "Some of these results are doubtful; see the notes after them.", "values": {"band_gap_eV": 0.34, "gap_type": "direct", "valence_top_at": "zone-boundary point k = (0, 1, 0)", "conduction_bottom_at": "zone-boundary point k = (0, 1, 0)", "least_direct_gap_eV": 0.34, "band_gap_with_spin_orbit_eV": null, "sizes_of_the_largest_moments_within_atomic_spheres_μB": {"Pt": 0.19, "O": 0.1}}, "structure": {"cell": {"a": 5.999, "b": 10.293, "c": 15.336, "beta": 93.41}, "sites": [["Ba", "4e", 0, 0.0101, 0.25], ["Ba", "8f", 0.0137, 0.3343, 0.5957], ["La", "4a", 0, 0, 0], ["Pt", "8f", 0.0266, 0.3357, 0.1618], ["O", "4e", 0, 0.4858, 0.25], ["O", "8f", 0.0496, 0.177, 0.0919], ["O", "8f", 0.1802, 0.4091, 0.4299], ["O", "8f", 0.2183, 0.2634, 0.2656], ["O", "8f", 0.2176, 0.0895, 0.8948]], "relaxed_in": "r²SCAN", "starting_structure": "a guess, made by putting other elements into another crystal's structure, and relaxing or resizing it with learned potentials"}, "ground_state": {"method": "r²SCAN", "program": "dft", "energy_above_hull_meV_per_atom": 1, "band_gap_eV": 0.0, "band_gap_with_spin_orbit_eV": 0.0, "magnetic_order": "ferromagnetic", "kind_of_order_is_decided_in_this_method": false}, "notes_on_the_results": {"notes": ["Both edges belong to the minority spin.", "HSE06 can hold up moments and open a false gap in a compound of a 4d or 5d metal that is really a metal, as many ruthenates and molybdates are.", "The remaining notes are on the crystal's structure and ground state.", "The magnetic order is undecided, since a rougher run with opposed spins, which are slight within the atomic spheres, ended near or below parallel spins and wasn't followed up.", "The ground state's Fermi level lies about 0.2 eV below a gap of about 2.5 eV, with 2 holes between them for every 30 atoms.", "Spin–orbit coupling takes the ground state's largest spin moment from 0.17 to 0.11 μB."]}, "run_times": {"this_property": ["HSE06 single point with band energies, 2 runs (30 atoms, 45 k-points, spin-polarised): 2.7 min (bands at 5 k-points) and 2.7 min (bands at 15 k-points) on 32 vCPUs (AMD EPYC).", "PBEsol+U single point (30 atoms, 9 k-points, spin-polarised): 15 s on 4 vCPUs (AMD EPYC).", "HSE06 single point (30 atoms, 45 k-points, spin-polarised): 17 min on 32 vCPUs (AMD EPYC).", "Together these used 12 vCPU-hours."]}}